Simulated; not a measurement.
{"formula": "CrSbTe3", "space_group": "Pnma", "property": "orbital make-up of the electronic states", "method": {"name": "r²SCAN+rVV10, with Löwdin's projections of the states", "program": "our DFT code", "known_error": "In our tests on 61 crystals, our DFT code and VASP agreed within 0.05 eV on a centre and 1 point on a share nine times in ten, but another choice of orbitals often changes a share by 10 to 60% of itself, and typically moves a centre by 0.1 eV, or by 0.3 for an early metal's d and 0.7 for a metal's p."}, "notes": ["Our DFT code projects the states on free atoms' orbitals, made orthogonal by Löwdin's method, and our own script averages over energy, so counts and shares are approximate.", "A shell's centre is the mean energy of the middle 80% of its filled states, over all its element's atoms, and its marks are the means around their 10% and 90% points. Its count includes its share of the bonds, so a formally empty shell has one too.", "Energies are from the valence-band top, and states are counted down to −17 eV. A shell may have gaps between its marks, so its centre is a mean and needn't be a level. Weight in a distant band can pull a mark far out, and the centre too.", "The shares of the highest filled and the lowest empty state are means over any states that are degenerate with them. Those within 0.3 eV can differ, since a flatter band nearby can outweigh that state.", "The rest of the states lies in shells that aren't named, such as most elements' outer s, or in no orbital, as between the atoms. Most metals' empty p shells aren't projected on, so their neighbours' counts and shares take in part of that weight.", "These states are calculated without spin–orbit coupling, which would split Sb 5p and Te 5p.", "The remaining notes are on the crystal's structure and ground state.", "Without a U, the gap in r²SCAN+rVV10 of a compound with moments on an open d shell can be several times too narrow.", "With spin–orbit coupling a gap in r²SCAN+rVV10 is usually too narrow, so it needn't be nearer the real one than the gap without.", "r²SCAN+rVV10 can choose the wrong magnetic order, or give one to a crystal that really has none."], "caution": "The crystal's structure or ground state is in some doubt; see the notes after the results.", "structure": {"cell": {"a": 9.963, "b": 4.102, "c": 14.308}, "sites": [["Cr", "4c", 0.1605, 0.25, 0.0421], ["Sb", "4c", 0.0273, 0.25, 0.6553], ["Te", "4c", 0.1713, 0.25, 0.4787], ["Te", "4c", 0.2877, 0.25, 0.2125], ["Te", "4c", 0.4954, 0.25, 0.6083]], "relaxed_in": "r²SCAN+rVV10", "starting_structure": "a guess, made by putting other elements into another crystal's structure, and relaxing or resizing it with learned potentials"}, "values": {"filled_shells": {"Cr 3d": {"electrons_per_atom": 4.8, "centre_eV": -2.09, "lower_mark_eV": -4.0, "upper_mark_eV": -1.1}, "Sb 5s": {"electrons_per_atom": 1.9, "centre_eV": -9.14, "lower_mark_eV": -12.7, "upper_mark_eV": -3.2}, "Sb 5p": {"electrons_per_atom": 2.8, "centre_eV": null, "lower_mark_eV": null, "upper_mark_eV": -1.5}, "Te 5s": {"electrons_per_atom": 1.8, "centre_eV": -11.16, "lower_mark_eV": -12.6, "upper_mark_eV": -7.4}, "Te 5p": {"electrons_per_atom": 4.4, "centre_eV": -2.74, "lower_mark_eV": -5.2, "upper_mark_eV": -0.8}}, "shares_within_0.3_eV_of_the_valence_band_top_percent": {"Te 5p": 80, "Cr 3d": 6, "Sb 5p": 5, "Sb 5s": 3, "Te 5s": 1, "the rest": 4}, "shares_within_0.3_eV_of_the_conduction_band_bottom_percent": {"Te 5p": 36, "Cr 3d": 34, "Sb 5p": 20, "Te 5s": 5, "Sb 5s": 1, "the rest": 4}, "shares_of_the_highest_filled_state_percent": {"Te 5p": 81, "Sb 5p": 6, "Cr 3d": 6, "Te 5s": 1, "Sb 5s": 1, "the rest": 5}, "shares_of_the_lowest_empty_state_percent": {"Cr 3d": 40, "Te 5p": 34, "Sb 5p": 16, "Te 5s": 6, "the rest": 4}}, "ground_state": {"method": "r²SCAN+rVV10", "program": "our DFT code", "energy_above_hull_meV_per_atom": 2, "magnetic_order": "antiferromagnetic"}, "notes_on_the_results": {"notes": ["Part of Sb 5p lies far down, among the s bands, which pull its lower mark down to −9.1 eV, and can pull its centre too, which comes out at −3.82 eV, so neither is given as a value.", "The remaining notes are on the crystal's structure and ground state.", "The ground state's band edges weren't searched for again with spin–orbit coupling, so its gap with that may be too wide."]}, "run_times": {"this_property": ["Our DFT code, r²SCAN+rVV10 single point with density of states (40 atoms, 63 k-points, 224-point k-mesh for the density of states, spin-polarised): 18 min on 16 vCPUs (AMD EPYC)."]}}